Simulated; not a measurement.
{"series": "Adsorption of the hydrogen halides on hydroxylated monoclinic ZrO₂(-111), with 2.3 terminal OH, 2.3 bridging OH and 2.3 H₂O per nm²", "what_changes": "the halogen", "about": "These values are gathered from the members' own records, and the series may have further members that aren't given here. A pair of members is compared in the methods that have both. The methods disagree on it if two put it in opposite orders, each by more than any stated margin, and it's otherwise too close to tell if one is within that margin. Signs are counted likewise. A percentage is null where the mean size is within the margin. Agreement between methods doesn't show that they're right.", "quantities": [{"quantity": "adsorption energy, in eV", "methods_and_checks": ["Plane-wave PAW DFT, with one adsorbate in a periodic slab's cell. A learned potential proposed the poses, r²SCAN+rVV10 relaxed the best, and the other functionals took its lowest structure, which they relaxed again on metals and left as it was elsewhere, so another form may be lower in them. Each value is for the lowest structure found in which the adsorbate stays whole, counted from the clean slab and the free adsorbate, and is negative for binding. A member that reacted in every start, or in effect in its lowest structure, is missing. Reactions weren't searched for and no barrier was calculated, so a member with no remark on a lower product may be only metastable too. Members can also differ in their cell, as each one's coverage shows, and unlike surfaces in their slab's thickness and in how fully they're ended."], "members": [{"member": "HF", "note": "0.8 per nm²; hydrogen-bonded; the search also met a lower product of a reaction, at -1.77 eV in r²SCAN+rVV10; its class is unchecked against measurements", "r²SCAN+rVV10": -0.83, "rev-vdW-DF2": -0.78, "RPBE-D3": -0.7, "HSE06-D3": -0.8, "ωB97M-V": -0.73}, {"member": "HCl", "note": "0.8 per nm²; hydrogen-bonded; the search also met a lower product of a reaction, at -1.74 eV in r²SCAN+rVV10; its class is unchecked against measurements", "r²SCAN+rVV10": -0.46, "rev-vdW-DF2": -0.41, "RPBE-D3": -0.39, "HSE06-D3": -0.46, "ωB97M-V": -0.33}, {"member": "HBr", "note": "0.8 per nm²; Br bonded to the surface's Zr at 3.12 Å; the search also met a lower product of a reaction, at -1.73 eV in r²SCAN+rVV10; its class is unchecked against measurements", "r²SCAN+rVV10": -0.43, "rev-vdW-DF2": -0.35, "RPBE-D3": -0.3, "HSE06-D3": -0.47, "ωB97M-V": -0.44}], "agreement": {"margin": 0.05, "all methods": {"on_each_member's_sign": {"agree": 3, "disagree": 0}, "on_each_pair's_order": {"agree": 2, "disagree": 1}}, "rev-vdW-DF2 against r²SCAN+rVV10": {"on_each_member's_sign": {"agree": 3, "disagree": 0}, "on_each_pair's_order": {"agree": 2, "disagree": 0, "too_close_to_tell": 1}, "mean_difference": 0.06, "mean_absolute_difference_as_percent_of_the_mean_size": 10.5, "mean_absolute_difference_in_changes_between_members_as_percent_of_their_mean_size": 7.5}, "RPBE-D3 against r²SCAN+rVV10": {"on_each_member's_sign": {"agree": 3, "disagree": 0}, "on_each_pair's_order": {"agree": 2, "disagree": 0, "too_close_to_tell": 1}, "mean_difference": 0.11, "mean_absolute_difference_as_percent_of_the_mean_size": 19.2, "mean_absolute_difference_in_changes_between_members_as_percent_of_their_mean_size": 15.0}, "HSE06-D3 against r²SCAN+rVV10": {"on_each_member's_sign": {"agree": 3, "disagree": 0}, "on_each_pair's_order": {"agree": 2, "disagree": 0, "too_close_to_tell": 1}, "mean_difference": -0.00333, "mean_absolute_difference_as_percent_of_the_mean_size": 4.1, "mean_absolute_difference_in_changes_between_members_as_percent_of_their_mean_size": 17.5}, "ωB97M-V against r²SCAN+rVV10": {"on_each_member's_sign": {"agree": 3, "disagree": 0}, "on_each_pair's_order": {"agree": 2, "disagree": 0, "too_close_to_tell": 1}, "mean_difference": 0.0733, "mean_absolute_difference_as_percent_of_the_mean_size": 14.0, "mean_absolute_difference_in_changes_between_members_as_percent_of_their_mean_size": 35.0}}}]}